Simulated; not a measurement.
{"reaction": "SnCl2 + HN(CH3)2 → Sn(N(CH3)2)Cl + HCl", "what": "Protolysis in the gas: the N(CH3)2 of HN(CH3)2 takes the place of Cl on Sn, and that leaves with its H.", "about": "One reaction of two uncharged molecules in the gas. The first is a precursor for atomic layer or chemical vapour deposition, a fragment of one or the product of its earlier exchanges, and the other a co-reactant, etchant, by-product or radical that it may meet. Such reactions run where doses overlap, and are only analogues of those on a surface. The reaction was listed by rule, so the same pair may react faster in another way, and its molecules may never have been made. Each is taken as a monomer, though some, such as BH3 and many of Al's, dimerise. Formulas show which atoms are joined, and no multiple bonds.", "method": {"program": "PySCF 2.15.1, in Gaussian basis sets with density fitting. Elements beyond Kr have scalar-relativistic core potentials, and lighter ones no relativity.", "search": "The learned potential OrbMol-v2 searched each molecule's shapes, conformers and spins. It sought the path from random guesses with the bonds half made, and by drawing the free molecules together, and followed each saddle down on both sides. Isomers of one complex are taken to interconvert freely.", "structures": "The lowest few forms of each molecule and the lowest path's saddles were relaxed in ωB97X-D3(BJ), in def2-TZVP with def2-SVP on C and H. So were that path's intermediates, and the reactants' complex and the deepest one where the potential binds them by over 34 kJ/mol, in one whole spin. That functional also gave the harmonic vibrations (by finite differences), the dipoles, the Mayer bond orders and the Hirshfeld charges, whose free atoms are spherical, spin-restricted Hartree–Fock ones.", "energies": "Single points on those structures in def2-TZVPD, with no counterpoise correction. ωB97M-V is the main method, and each molecule has the spin that is lowest in it. Open shells are unrestricted, and so is a singlet saddle, pair's complex or molecule with a partly filled d shell, where ωB97X-D3(BJ) finds that lower. Those states were tested for stability only in that functional, from which the others start. The d⁰ molecules of Cr, Ru and Os were tested too, unless a doubt says otherwise, but are taken as open shells only where all four functionals prefer that by 8 kJ/mol or more, since exact exchange favours it. Other singlet molecules are restricted and untested. r²SCAN has no exact exchange, and usually puts barriers too low. Spin–orbit coupling is left out, but for the levels of free O, OH and halogen atoms, which are from separate first-order PBE0 runs in our DFT code.", "CCSD(T)": "On restricted Hartree–Fock orbitals with a frozen core, in def2-TZVPP, plus MP2's change on going to def2-QZVPP. It isn't extrapolated to a complete basis. Transition metals' outer s and p shells, and the d shells of Ga to Br and In to I, are correlated in these valence bases with no counterpoise correction, which overbinds their saddles and complexes (by up to 26 kJ/mol, or 39%, in a few tests in MP2).", "thermal_terms": "Ideal gases at 1 bar, of rigid rotors with unscaled harmonic vibrations, each in one conformer. The entropy of modes under about 100 cm⁻¹ is damped by Grimme's formula. All the methods share these terms.", "rates": "Transition-state theory from the free reactants over each saddle, with Eckart's tunnelling. That is in series with their meeting, as hard spheres 5 Å across, and with the products' parting, by detailed balance with such a meeting (or for a single product, with its falling apart at kT/h). They're forward rates, in the limit of high pressure, with any complex in a steady state. An error of 10 kJ/mol changes one eightfold at 300 °C. The shared entropies' error can be tenfold too, and isn't in the spread."}, "known_errors": ["Against measurements on small molecules, ωB97M-V missed three of our five marks. Its reaction enthalpies are off by 7 kJ/mol on average (8%) in 27 cases with no transition metal, which passed, and by 20 (24%) in 14 with one, which missed. Its 16 rates of abstraction are off threefold on average, which passed. Its 12 other rates are off twentyfold, and their changes between like cases by 106%, which missed. The worst are its only two of transition metals: Ti(NMe2)4 with NH3 is ten million times too slow, for no known reason, and Fe(CO)4 with H2, which changes spin, 20,000 times too fast. Its 20 activation energies are off by 7 kJ/mol (42%), which missed. In that order CCSD(T), which lacks that Ti case, is off by 6%, 16%, elevenfold, eightfold and 21%. Four more cases have no calculated rate. Nearly all the rates are of silanes and germanes, and none is of Mo, W, Ru, Rh or Ir, nor of an exchange between centres, a silylation, an addition to an oxo or a transfer of O.", "In 47 random cases with a rate, most of them small, a separate search from other random starts gave one over ten times higher in 1 (2%), by 300,000 times, and over ten times lower in 2.", "DFT refines only the potential's lowest saddle for a stage, unless that fails. "], "molecules": {"SnCl2": {"spin": "singlet", "reacting_bonds": ["Sn–Cl 2.35 Å, order 1.01"], "charges_e": ["Sn +0.49"], "dipole_D": 3.31, "symmetry_number": 2}, "HN(CH3)2": {"spin": "singlet", "reacting_bonds": ["H–N 1.01 Å, order 0.98"], "dipole_D": 1.07, "symmetry_number": 1}, "Sn(N(CH3)2)Cl": {"spin": "singlet", "reacting_bonds": ["Sn–N 2.01 Å, order 1.04"], "charges_e": ["Sn +0.40"], "dipole_D": 3.22, "symmetry_number": 1}, "HCl": {"spin": "singlet", "reacting_bonds": ["H–Cl 1.28 Å, order 0.99"], "dipole_D": 1.26, "symmetry_number": 1}}, "reaction_enthalpy_at_298_K_kJ_mol": {"ωB97M-V": 72.6, "PW6B95-D3(BJ)": 75.5, "PBE0-D3(BJ)": 72.9, "r²SCAN-D4": 68.9, "CCSD(T)": 59.6, "range": "15.9 kJ/mol, 23% of their mean size", "signs": "agree"}, "of_which_zero_point_kJ_mol": -12.3, "reaction_entropy_at_298_K_J_mol_K": -24.9, "ωB97M-V_reaction_free_energy_at_1_bar_kJ_mol": {"100 °C": 82.0, "200 °C": 84.4, "300 °C": 86.7, "400 °C": 88.8}, "paths": [{"whole_spin": "singlet", "tries": 64, "path": "The lowest found. A lower one may exist.", "stages": [{"no_barrier": "On the potential the free products can fall together into the reactants' complex with no barrier. ωB97X-D3(BJ) single points at 19 places on that approach, from +1 to -215 kJ/mol over those molecules in their lowest spins, show none over 4 kJ/mol, though one between two of them wouldn't show, and that functional and basis tend to bind more than ωB97M-V does."}], "lowest_complexes_found": [{"what": "the reactants' complex", "enthalpy_over_the_free_reactants_at_298_K_kJ_mol": {"ωB97M-V": -111.8, "PW6B95-D3(BJ)": -104.2, "PBE0-D3(BJ)": -111.2, "r²SCAN-D4": -112.9, "range": "8.7 kJ/mol, 8% of their mean size", "signs": "agree"}, "entropy_at_298_K_J_mol_K": -165.6, "parting": ["Sn–Cl 2.40 Å, order 0.85", "H–N 1.02 Å, order 0.94"], "forming": ["Sn–N 2.33 Å, order 0.38", "H–Cl 2.98 Å, order 0.00"], "charge_on_the_first_reactants_atoms_e": -0.28}]}], "rates": {"no_saddle": "The methods enter only by the reaction's free energy, so their agreement says nothing of the rate's error.", "°C": [100, 200, 300, 400], "log10_rate_constant_cm3_per_molecule_and_s": {"ωB97M-V": [-20.9, -18.7, -17.2, -16.2], "PW6B95-D3(BJ)": [-21.3, -19.0, -17.5, -16.4], "PBE0-D3(BJ)": [-20.9, -18.7, -17.2, -16.2], "r²SCAN-D4": [-20.4, -18.3, -16.9, -15.9], "CCSD(T)": [-19.1, -17.2, -16.0, -15.2], "range": [2.2, 1.8, 1.5, 1.2]}, "ωB97M-V_log10_chance_per_collision": [-11.4, -9.3, -7.9, -6.9], "ωB97M-V_limited_at_300_°C_by": "the products' parting, so this is only a ceiling, and the need to line up can make the real rate far lower"}, "run_times": ["search over shapes, conformers and spins, with the learned potential OrbMol-v2, 4 runs (2 to 11 atoms): 10 to 47 s each on 4 vCPUs (AMD EPYC).", "ωB97X-D3(BJ) relaxations and vibrations, and single points in four functionals, in PySCF, 3 runs (2 to 10 atoms): 8 to 95 s each on 4 vCPUs (AMD EPYC).", "ωB97X-D3(BJ) relaxations and vibrations, and single points in four functionals, in PySCF (11 atoms): 248 s on 8 vCPUs (AMD EPYC).", "search for a reaction's path, with the learned potential OrbMol-v2 (13 atoms): 354 s on 16 vCPUs (AMD EPYC).", "ωB97X-D3(BJ) single points along a path, in PySCF (13 atoms): 143 s on 8 vCPUs (Intel Xeon).", "ωB97X-D3(BJ) relaxation of a complex, its vibrations, and single points in four functionals, in PySCF (13 atoms): 505 s on 8 vCPUs (AMD EPYC).", "CCSD(T) in a triple-zeta basis, and MP2 in that and a quadruple-zeta one, in PySCF, 3 runs (2 to 10 atoms): 4 to 91 s each on 4 vCPUs (AMD EPYC).", "CCSD(T) in a triple-zeta basis, and MP2 in that and a quadruple-zeta one, in PySCF (11 atoms): 771 s on 16 vCPUs (AMD EPYC)."]}